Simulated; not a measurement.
{"material": "F-43m CdTe(110) on I-42m Ag₂BaGeS₄(001)", "family": "junctions of semiconductors and insulators", "design": {"substrate": "Ag2BaGeS4", "film": "CdTe", "fit": 1}, "method": "One abrupt interface between two stoichiometric slabs in vacuum, at 0 K, with the film strained to the substrate. Indices are on the axes of each space group's standard setting. Each crystal was relaxed beforehand in r²SCAN+rVV10 in VASP. The learned potential PET-MAD ranked its faces and endings, and with D3 chose the arrangement, and but for magnetic metals and some other magnets set the film's thinning and inner displacements and each slab's far face, which DFT holds as they are. r²SCAN+rVV10 in our DFT code (PAW, 480 eV, dipole correction) relaxed up to 6 Å on each side of the interface, and the same atoms of each slab alone, for up to three pairs of endings. The values are those of the pair with the highest work of separation less the cost of its two cuts, which is the potential's less what the bare slabs gain in DFT. Band edges are those of the unstrained bulk crystals in HSE06, plus any spin–orbit shift from r²SCAN in VASP, lined up by the atoms' potentials in each slab's middle, and followed to the interface along any field there.", "check_against_measurements": {"summary": "The valence offsets were compared with published measurements on 103 pairs, whatever face was measured, and the conduction offsets on 40, many of them derived from measured gaps. They were 0.91 and 0.93 eV off (root mean square). Half of the valence offsets were within 0.38 eV, but 19 missed by over 1 eV, and the worst by 3.9 eV. Sorted afterwards, those with a face that is said to be made neutral by a partly filled plane, or with a warning of a field, did no better than predicting no change, and those with a gap of over 6 eV were about 1.2 eV off. The work and the dipole are unchecked. About a fifth of the library was added after this comparison: most of its magnets, ordered alloys and semimetals, every crystal of over 24 atoms, and those with Pr, Nd or a noble gas.", "properties": {"valence offset": {"bar": "missed, with a mean error in a change of 0.92 eV, against a bar of 0.35 and 1.76 for predicting no change", "least_change_taken_as_resolved": "0.95 eV"}, "conduction offset": {"bar": "missed, with a mean error in a change of 0.70 eV, against a bar of 0.35 and 1.42 for predicting no change", "least_change_taken_as_resolved": "0.95 eV"}}}, "known_limit": "Our DFT code often warns that a k-mesh, which is shifted off Γ, lacks the crystal's symmetry. For 107 bulk crystals with that warning, the HSE06 gaps were within 0.1 eV of VASP's. Its effect on the slabs is untested.", "warnings": ["Nothing tests how far the two crystals would react in time, or whether this interface could be grown. Other faces, endings or oxygen contents can give very different values."], "caution": "Some of these results are doubtful; see the notes after them.", "substrate": {"formula": "Ag2BaGeS4", "space_group": "I-42m", "lattice_lengths_A": [6.813, 6.813, 8.001], "face": "(001)", "cells_in_the_ending": 1, "outer_planes_before_relaxing": "Ag, S₂ at 0.7 Å, BaGe at 2.0 Å (the cut goes through a plane of Ag₂, and leaves it partly filled, with Ag)", "on_the_relaxed_bare_face": "each element's outermost atom lies at a depth of 0.0 Å for S, 0.1 Å for Ag, 1.2 Å for Ge and 1.4 Å for Ba", "hse06_gap_eV": 1.63, "r2scan_rvv10_gap_without_spin_orbit_coupling_eV": 0.98, "spin_orbit_coupling_included": true, "bare_ionisation_energy_eV": 5.38, "bare_electron_affinity_eV": 3.75}, "film": {"formula": "CdTe", "space_group": "F-43m", "lattice_lengths_A": [6.527, 6.527, 6.527], "face": "(110)", "cells_in_the_ending": 1, "outer_planes_before_relaxing": "CdTe, CdTe at 2.3 Å", "on_the_relaxed_bare_face": "each element's outermost atom lies at a depth of 0.0 Å for Te and 0.8 Å for Cd", "note": "The lattice lengths are the unstrained crystal's, and the bare levels the strained film's.", "hse06_gap_eV": 1.29, "r2scan_rvv10_gap_without_spin_orbit_coupling_eV": 1.17, "spin_orbit_coupling_included": true, "bare_ionisation_energy_eV": 5.47, "bare_electron_affinity_eV": 4.18}, "fit": "3 cells of CdTe(110) on 2 of Ag₂BaGeS₄(001), with [001] along [010], in 92.8 Å² and 156 atoms; the film is strained by +4.4% and −1.6% in the plane and −1.7% along its normal", "values": {"valence_offset_eV": 0.01, "conduction_offset_eV": -0.33, "work_of_separation_J_per_m2": 0.4, "shortest_distance_across_A": 2.65, "interface_dipole_eV": 0.1, "alignment": "between types I and II, as the two valence edges are nearly level"}, "standard_errors": {}, "definitions": {"valence_offset_eV": "The film's valence edge less the substrate's.", "conduction_offset_eV": "The film's conduction edge less the substrate's.", "work_of_separation_J_per_m2": "The energy to part the interface into two relaxed slabs, with the film still strained.", "shortest_distance_across_A": "The shortest distance between an atom of the substrate and one of the film.", "interface_dipole_eV": "How far joining raises the film's levels against the substrate's, from where a common vacuum level puts them."}, "search": ["the learned potential PET-MAD, with D3's dispersion, relaxed 32 placings, and has a work of separation of 0.38 J/m² for this one", "Ag₂BaGeS₄ ends, before relaxing and in one cell of its face, in Ag, S₂ at 0.7 Å, BaGe at 2.0 Å (the cut goes through a plane of Ag₂, and leaves it partly filled, with Ag)", "CdTe ends, before relaxing and in one cell of its face, in CdTe, CdTe at 2.3 Å"], "other_endings": [], "bonding": "shortest distance across 2.65 Å (Cd–S, the film's atom first); contacts within 1.17 times their covalent radii and 0.7 Å of both atoms' shortest: Cd–S 2.2 per nm² at 2.65–2.79 Å, Te–Ba 2.2 per nm² at 3.58–3.60 Å", "structure": {"cell_A": [[6.813, 0.0, 0.0], [0.0, 13.625, 0.0], [0.0, 0.0, 60.48]], "symbols": "Ag S S Ba Ge S S Ag Ag S S Ba Ge S S Ag Ag S S Ba Ge S S Ag Ag S S Ba Ge S S Ag Ag S S Ba Ge S S Ag Ag S S Ba Ge S S Ag Ag S S Ba Ge S S Ag Ag S S Ba Ge S S Ag Ag S S Ba Ge S S Ag Ag S S Ba Ge S S Ag Ag S S Ba Ge S S Ag Ag S S Ba Ge S S Ag Cd Te Cd Te Cd Te Cd Te Cd Te Cd Te Cd Te Cd Te Cd Te Cd Te Cd Te Cd Te Cd Te Cd Te Cd Te Cd Te Cd Te Cd Te Cd Te Cd Te Cd Te Cd Te Cd Te Cd Te Cd Te Cd Te Cd Te Cd Te Cd Te Cd Te", "substrate_atoms": 96, "positions_from_the_learned_potential_A": [[6.8, 3.42, 7.68], [5.54, 5.43, 7.59], [1.26, 1.41, 7.6], [3.41, 3.41, 9.03], [6.81, 0.01, 8.77], [5.5, 1.25, 10.1], [1.31, 5.57, 10.08], [3.4, 0.0, 10.9], [6.81, 3.41, 10.79], [2.09, 2.12, 11.67], [4.72, 4.7, 11.67], [0.0, 0.0, 12.9], [3.41, 3.41, 12.9], [2.11, 4.7, 14.15], [4.7, 2.11, 14.15], [0.0, 3.41, 14.9], [3.41, 0.0, 14.9], [5.52, 5.52, 15.65], [1.29, 1.29, 15.65], [3.41, 3.41, 16.9], [0.0, 0.0, 16.9], [5.52, 1.29, 18.15], [1.29, 5.52, 18.15], [3.41, 0.0, 18.9], [0.0, 3.41, 18.9], [2.11, 2.11, 19.65], [4.7, 4.7, 19.65], [0.0, 0.0, 20.9], [3.41, 3.41, 20.9], [2.11, 4.7, 22.15], [4.7, 2.11, 22.15], [0.0, 3.41, 22.9], [3.41, 0.0, 22.9], [5.52, 5.52, 23.65], [1.29, 1.29, 23.65], [3.41, 3.41, 24.9], [0.0, 0.0, 24.9], [5.52, 1.27, 26.17], [1.31, 5.53, 26.15], [3.45, 13.56, 27.04], [6.79, 3.42, 26.85], [2.1, 2.09, 27.62], [4.67, 4.72, 27.61], [0.08, 13.56, 28.87], [3.34, 3.45, 28.87], [2.04, 4.62, 30.18], [4.74, 2.16, 30.04], [3.52, 0.13, 30.24], [6.8, 10.23, 7.68], [5.54, 12.24, 7.59], [1.26, 8.23, 7.6], [3.41, 10.22, 9.03], [6.81, 6.82, 8.77], [5.5, 8.07, 10.1], [1.31, 12.38, 10.08], [3.4, 6.81, 10.9], [6.81, 10.23, 10.79], [2.09, 8.93, 11.67], [4.72, 11.51, 11.67], [0.0, 6.81, 12.9], [3.41, 10.22, 12.9], [2.11, 11.51, 14.15], [4.7, 8.93, 14.15], [0.0, 10.22, 14.9], [3.41, 6.81, 14.9], [5.52, 12.33, 15.65], [1.29, 8.11, 15.65], [3.41, 10.22, 16.9], [0.0, 6.81, 16.9], [5.52, 8.11, 18.15], [1.29, 12.33, 18.15], [3.41, 6.81, 18.9], [0.0, 10.22, 18.9], [2.11, 8.93, 19.65], [4.7, 11.51, 19.65], [0.0, 6.81, 20.9], [3.41, 10.22, 20.9], [2.11, 11.51, 22.15], [4.7, 8.93, 22.15], [0.0, 10.22, 22.9], [3.41, 6.81, 22.9], [5.52, 12.33, 23.65], [1.29, 8.11, 23.65], [3.41, 10.22, 24.9], [0.0, 6.81, 24.9], [5.5, 8.11, 26.13], [1.32, 12.33, 26.12], [3.36, 6.91, 27.04], [6.79, 10.23, 26.77], [2.02, 9.04, 27.74], [4.76, 11.43, 27.75], [0.01, 6.78, 28.86], [3.38, 10.24, 29.04], [2.36, 11.72, 30.34], [4.52, 8.64, 30.12], [3.29, 6.63, 30.17], [2.08, 1.1, 52.07], [3.42, 12.45, 52.89], [4.95, 12.45, 50.54], [6.66, 1.09, 50.42], [1.6, 1.08, 48.19], [3.3, 12.43, 48.19], [5.0, 12.43, 45.92], [6.7, 1.08, 45.92], [1.6, 1.08, 43.65], [3.3, 12.43, 43.65], [5.0, 12.43, 41.38], [6.7, 1.08, 41.38], [1.6, 1.08, 39.12], [3.3, 12.43, 39.12], [5.0, 12.43, 36.85], [6.7, 1.08, 36.85], [1.72, 1.14, 34.68], [3.34, 12.45, 34.59], [5.53, 12.44, 32.89], [0.28, 1.03, 32.28], [2.08, 5.64, 52.07], [3.42, 3.37, 52.89], [4.95, 3.37, 50.54], [6.66, 5.63, 50.42], [1.6, 5.62, 48.19], [3.3, 3.35, 48.19], [5.0, 3.35, 45.92], [6.7, 5.62, 45.92], [1.6, 5.62, 43.65], [3.3, 3.35, 43.65], [5.0, 3.35, 41.38], [6.7, 5.62, 41.38], [1.6, 5.62, 39.12], [3.3, 3.35, 39.12], [5.0, 3.35, 36.85], [6.7, 5.62, 36.85], [1.42, 5.56, 34.41], [3.33, 3.42, 34.51], [5.26, 3.21, 32.43], [6.41, 5.76, 32.26], [2.08, 10.18, 52.07], [3.42, 7.91, 52.89], [4.95, 7.91, 50.54], [6.66, 10.18, 50.42], [1.6, 10.16, 48.19], [3.3, 7.89, 48.19], [5.0, 7.89, 45.92], [6.7, 10.16, 45.92], [1.6, 10.16, 43.65], [3.3, 7.89, 43.65], [5.0, 7.89, 41.38], [6.7, 10.16, 41.38], [1.6, 10.16, 39.12], [3.3, 7.89, 39.12], [5.0, 7.89, 36.85], [6.7, 10.16, 36.85], [1.58, 10.22, 34.57], [3.1, 7.86, 34.73], [5.03, 8.17, 32.81], [0.06, 10.12, 32.27]], "relaxed_positions_A": [[6.8, 3.42, 7.68], [5.54, 5.43, 7.59], [1.26, 1.41, 7.6], [3.41, 3.41, 9.03], [6.81, 0.01, 8.77], [5.5, 1.25, 10.1], [1.31, 5.57, 10.08], [3.4, 0.0, 10.9], [6.81, 3.41, 10.79], [2.09, 2.12, 11.67], [4.72, 4.7, 11.67], [0.0, 0.0, 12.9], [3.41, 3.41, 12.9], [2.11, 4.7, 14.15], [4.7, 2.11, 14.15], [0.0, 3.41, 14.9], [3.41, 0.0, 14.9], [5.52, 5.52, 15.65], [1.29, 1.29, 15.65], [3.41, 3.41, 16.9], [0.0, 0.0, 16.9], [5.52, 1.29, 18.15], [1.29, 5.52, 18.15], [3.41, 0.0, 18.9], [0.0, 3.41, 18.9], [2.11, 2.11, 19.65], [4.7, 4.7, 19.65], [0.0, 0.0, 20.9], [3.41, 3.41, 20.9], [2.11, 4.7, 22.15], [4.7, 2.11, 22.15], [0.0, 3.41, 22.9], [3.41, 0.0, 22.9], [5.52, 5.52, 23.65], [1.29, 1.29, 23.65], [3.41, 3.41, 24.9], [0.0, 0.0, 24.9], [5.52, 1.27, 26.18], [1.31, 5.54, 26.16], [3.46, 13.56, 27.06], [6.79, 3.42, 26.84], [2.11, 2.09, 27.6], [4.66, 4.73, 27.61], [0.09, 13.55, 28.86], [3.34, 3.44, 28.87], [2.04, 4.6, 30.19], [4.75, 2.17, 30.04], [3.57, 0.12, 30.25], [6.8, 10.23, 7.68], [5.54, 12.24, 7.59], [1.26, 8.23, 7.6], [3.41, 10.22, 9.03], [6.81, 6.82, 8.77], [5.5, 8.07, 10.1], [1.31, 12.38, 10.08], [3.4, 6.81, 10.9], [6.81, 10.23, 10.79], [2.09, 8.93, 11.67], [4.72, 11.51, 11.67], [0.0, 6.81, 12.9], [3.41, 10.22, 12.9], [2.11, 11.51, 14.15], [4.7, 8.93, 14.15], [0.0, 10.22, 14.9], [3.41, 6.81, 14.9], [5.52, 12.33, 15.65], [1.29, 8.11, 15.65], [3.41, 10.22, 16.9], [0.0, 6.81, 16.9], [5.52, 8.11, 18.15], [1.29, 12.33, 18.15], [3.41, 6.81, 18.9], [0.0, 10.22, 18.9], [2.11, 8.93, 19.65], [4.7, 11.51, 19.65], [0.0, 6.81, 20.9], [3.41, 10.22, 20.9], [2.11, 11.51, 22.15], [4.7, 8.93, 22.15], [0.0, 10.22, 22.9], [3.41, 6.81, 22.9], [5.52, 12.33, 23.65], [1.29, 8.11, 23.65], [3.41, 10.22, 24.9], [0.0, 6.81, 24.9], [5.5, 8.1, 26.14], [1.32, 12.33, 26.13], [3.36, 6.92, 27.06], [6.79, 10.23, 26.76], [2.03, 9.05, 27.73], [4.75, 11.43, 27.73], [0.01, 6.78, 28.85], [3.38, 10.24, 29.04], [2.38, 11.71, 30.36], [4.51, 8.63, 30.12], [3.29, 6.61, 30.18], [2.07, 1.12, 52.07], [3.42, 12.47, 52.9], [4.94, 12.47, 50.54], [6.65, 1.11, 50.42], [1.59, 1.1, 48.19], [3.29, 12.45, 48.19], [5.0, 12.45, 45.92], [6.7, 1.1, 45.92], [1.59, 1.1, 43.66], [3.29, 12.45, 43.66], [5.0, 12.45, 41.39], [6.7, 1.1, 41.39], [1.59, 1.1, 39.12], [3.29, 12.45, 39.12], [5.0, 12.45, 36.85], [6.7, 1.1, 36.85], [1.72, 1.13, 34.69], [3.35, 12.45, 34.59], [5.5, 12.46, 32.84], [0.29, 1.04, 32.28], [2.07, 5.66, 52.07], [3.42, 3.39, 52.9], [4.94, 3.39, 50.54], [6.65, 5.66, 50.42], [1.59, 5.64, 48.19], [3.29, 3.37, 48.19], [5.0, 3.37, 45.92], [6.7, 5.64, 45.92], [1.59, 5.64, 43.66], [3.29, 3.37, 43.66], [5.0, 3.37, 41.39], [6.7, 5.64, 41.39], [1.59, 5.64, 39.12], [3.29, 3.37, 39.12], [5.0, 3.37, 36.85], [6.7, 5.64, 36.85], [1.42, 5.57, 34.41], [3.33, 3.42, 34.52], [5.24, 3.21, 32.43], [6.4, 5.77, 32.26], [2.07, 10.2, 52.07], [3.42, 7.93, 52.9], [4.94, 7.93, 50.54], [6.65, 10.2, 50.42], [1.59, 10.18, 48.19], [3.29, 7.91, 48.19], [5.0, 7.91, 45.92], [6.7, 10.18, 45.92], [1.59, 10.18, 43.66], [3.29, 7.91, 43.66], [5.0, 7.91, 41.39], [6.7, 10.18, 41.39], [1.59, 10.18, 39.12], [3.29, 7.91, 39.12], [5.0, 7.91, 36.85], [6.7, 10.18, 36.85], [1.57, 10.24, 34.58], [3.09, 7.87, 34.74], [5.01, 8.17, 32.82], [0.04, 10.13, 32.28]], "largest_force_eV_per_A": 0.02}, "notes_on_the_results": {"warnings": ["Ag₂BaGeS₄'s bare levels, and so the dipole, are those of its partly filled plane, and may be far from a real surface's. So may the line-up, where the crystals hardly bond."]}, "run_times": ["structure search with the learned potential PET-MAD and D3 (156 atoms): 205 s on 16 vCPUs (AMD EPYC).", "r²SCAN+rVV10 potentials and edges of a bulk crystal in our DFT code, 2 runs (2 to 8 atoms): 4 to 5 s each on 16 vCPUs (AMD EPYC).", "HSE06 band edges of a bulk crystal in our DFT code, 2 runs (2 to 8 atoms): 9 to 12 s each on 16 vCPUs (AMD EPYC).", "r²SCAN+rVV10 relaxation of a slab in our DFT code, 3 runs (60 to 156 atoms): 83 to 690 s each on 16 vCPUs (AMD EPYC, Intel Xeon).", "r²SCAN+rVV10 single point of a slab in our DFT code, 3 runs (60 to 156 atoms): 72 to 326 s each on 16 vCPUs (AMD EPYC)."]}